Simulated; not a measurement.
{"formula": "Ca2Ni3Ge5", "space_group": "Ibam", "property": "plasma frequency and Fermi velocity", "method": {"name": "r²SCAN", "program": "The DFT code and BoltzTraP2 26.3.1", "known_error": "In our tests on 28 metals, its plasma frequencies missed the measured ones by 13% in the median and were mostly too high, most of all in the magnets Fe and FeSn, at 1.7 and 2.6 times the measured."}, "notes": ["BoltzTraP2 interpolated the bands from 1976 irreducible k-points. The sums over the Fermi surface are at 300 K, without spin–orbit coupling. The plasma frequency is Drude's, unscreened. All electrons are taken to have one mean free path λ, which isn't calculated. Correlations that make electrons heavier are left out."], "structure": {"cell": {"a": 9.87, "b": 11.619, "c": 5.811}, "sites": [["Ca", "8j", 0.2356, 0.3646, 0], ["Ni", "4a", 0, 0, 0.25], ["Ni", "8j", 0.1095, 0.635, 0], ["Ge", "4b", 0.5, 0, 0.25], ["Ge", "8g", 0, 0.2317, 0.25], ["Ge", "8j", 0.1574, 0.0989, 0]], "relaxed_in": "r²SCAN", "starting_structure": "a guess, made by putting other elements into another crystal's structure, and relaxing or resizing it with learned potentials"}, "values": {"plasma_frequency_eV": 3.59, "rms_fermi_velocity_1e5_m_per_s": 4.88, "resistivity_times_mean_free_path_1e-16_ohm_m2": 19.8, "lowest_plasma_frequency_eV": 3.36, "highest_plasma_frequency_eV": 3.79, "resistivity_times_mean_free_path_along_best_axis_1e-16_ohm_m2": 18.2, "resistivity_times_mean_free_path_along_worst_axis_1e-16_ohm_m2": 22.1}, "ground_state": {"method": "r²SCAN", "program": "dft", "energy_above_hull_meV_per_atom": 0, "magnetic_order": "none"}, "notes_on_the_results": {"notes": ["The plasma frequency is 3.79 eV along b, 3.61 along c and 3.36 along a, with a root mean square of 3.59. On their own k-mesh, these sums have 0.35 states per eV and atom at the Fermi level.", "The resistivity times λ is 18.2 × 10⁻¹⁶ Ω m² along b, 19.6 along c and 22.1 along a, with a harmonic mean of 19.8."]}, "run_times": {"this_property": ["r²SCAN single point with band energies, 11 runs (20 atoms, 144 k-points): from 14 s (bands at 51 k-points) to 3.3 min (bands at 832 k-points) on 16 vCPUs, summing to 13 min.", "BoltzTraP2, band interpolation and Boltzmann transport, 5 runs (20 atoms, 7 bands): from 2 s (51 irreducible k-points) to 20 s (1,976 irreducible k-points) on 4 vCPUs (Intel Xeon), summing to 35 s.", "Together these used 3.6 vCPU-hours."]}}